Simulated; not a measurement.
{"formula": "LaAg(SO4)2", "space_group": "P-1", "property": "band gap", "method": {"name": "HSE06, without phonons or spin–orbit coupling, but for the values that name the coupling", "program": "dft"}, "notes": ["The change that spin–orbit coupling makes to the gap is from HSE06 made self-consistent with it.", "Coordinates of k are in the reciprocal axes of the conventional cell."], "values": {"band_gap_eV": 5.96, "gap_type": "indirect", "valence_top_at": "zone-boundary point k = (0.5, 0, 0.5)", "conduction_bottom_at": "Γ", "least_direct_gap_eV": 6.04, "least_direct_gap_at": "Γ", "band_gap_with_spin_orbit_eV": 5.87, "least_direct_gap_with_spin_orbit_eV": 5.94}, "structure": {"cell": {"a": 6.503, "b": 6.774, "c": 7.147, "alpha": 87.03, "beta": 88.68, "gamma": 78.06}, "sites": [["Ag", "2i", 0.0825, 0.2183, 0.1524], ["La", "2i", 0.3773, 0.2709, 0.6773], ["S", "2i", 0.1229, 0.7016, 0.3374], ["S", "2i", 0.4011, 0.798, 0.8208], ["O", "2i", 0.013, 0.6207, 0.1882], ["O", "2i", 0.0375, 0.2319, 0.5164], ["O", "2i", 0.226, 0.866, 0.2658], ["O", "2i", 0.2378, 0.9771, 0.8641], ["O", "2i", 0.3002, 0.5427, 0.4126], ["O", "2i", 0.3032, 0.6243, 0.7946], ["O", "2i", 0.4395, 0.253, 0.0311], ["O", "2i", 0.4953, 0.1404, 0.3561]], "relaxed_in": "r²SCAN", "starting_structure": "a guess, made by putting other elements into another crystal's structure, and relaxing or resizing it with learned potentials"}, "ground_state": {"method": "r²SCAN", "program": "dft", "energy_above_hull_meV_per_atom": 0, "band_gap_eV": 4.12, "magnetic_order": "none"}, "notes_on_the_results": {"on_the_method": {"known_error": "In our tests on crystals other than halides to which it gave 4 to 6 eV, HSE06 missed 14 measured band gaps by 0.4 eV on average, nearly always too narrow, and 28 edges of absorption by as much, either way."}}, "run_times": {"this_property": ["HSE06 single point with band energies, 2 runs (24 atoms): 23 s (12 k-points, bands at 7 k-points) and 39 s (3×3×3 k-mesh, bands at 8 k-points) on 16 vCPUs (AMD EPYC).", "r²SCAN+SOC single point with band energies (24 atoms, 3×3×3 k-mesh, with a search for the band edges over many further k-points): 31 s on 16 vCPUs (AMD EPYC).", "HSE06+SOC single point with band energies (24 atoms, 12 k-points, bands at 2 k-points): 95 s on 32 vCPUs (AMD EPYC).", "Together these used 75 vCPU-minutes."]}}